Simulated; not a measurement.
{"material": "Ia-3 In₂O₃(110) on Pca2₁ ZrO₂(110)", "family": "junctions of semiconductors and insulators", "design": {"substrate": "ZrO2 Pca2_1", "film": "In2O3", "fit": 1}, "method": "One abrupt interface between two stoichiometric slabs in vacuum, at 0 K, with the film strained to the substrate. Indices are on the axes of each space group's standard setting. Each crystal was relaxed beforehand in r²SCAN+rVV10 in VASP. The learned potential PET-MAD ranked its faces and endings, and with D3 chose the arrangement, and but for magnetic metals and some other magnets set the film's thinning and inner displacements and each slab's far face, which DFT holds as they are. r²SCAN+rVV10 in our DFT code (PAW, 480 eV, dipole correction) relaxed up to 6 Å on each side of the interface, and the same atoms of each slab alone, for up to three pairs of endings. The values are those of the pair with the highest work of separation less the cost of its two cuts, which is the potential's less what the bare slabs gain in DFT. Band edges are those of the unstrained bulk crystals in HSE06, plus any spin–orbit shift from r²SCAN in VASP, lined up by the atoms' potentials in each slab's middle, and followed to the interface along any field there.", "check_against_measurements": {"summary": "The valence offsets were compared with published measurements on 103 pairs, whatever face was measured, and the conduction offsets on 40, many of them derived from measured gaps. They were 0.91 and 0.93 eV off (root mean square). Half of the valence offsets were within 0.38 eV, but 19 missed by over 1 eV, and the worst by 3.9 eV. Sorted afterwards, those with a face that is said to be made neutral by a partly filled plane, or with a warning of a field, did no better than predicting no change, and those with a gap of over 6 eV were about 1.2 eV off. The work and the dipole are unchecked. About a fifth of the library was added after this comparison: most of its magnets, ordered alloys and semimetals, every crystal of over 24 atoms, and those with Pr, Nd or a noble gas.", "properties": {"valence offset": {"bar": "missed, with a mean error in a change of 0.92 eV, against a bar of 0.35 and 1.76 for predicting no change", "least_change_taken_as_resolved": "0.95 eV"}, "conduction offset": {"bar": "missed, with a mean error in a change of 0.70 eV, against a bar of 0.35 and 1.42 for predicting no change", "least_change_taken_as_resolved": "0.95 eV"}}}, "warnings": ["Only those faces of In₂O₃ that have small cells were tried, so it may have one of lower energy.", "Nothing tests how far the two crystals would react in time, or whether this interface could be grown. Other faces, endings or oxygen contents can give very different values."], "substrate": {"formula": "ZrO2", "space_group": "Pca2_1", "lattice_lengths_A": [5.272, 5.064, 5.085], "face": "(110)", "cells_in_the_ending": 1, "outer_planes_before_relaxing": "ZrO₃, Zr at 0.4 Å, O at 0.9 Å, O at 1.3 Å", "on_the_relaxed_bare_face": "each element's outermost atom lies at a depth of 0.0 Å for O and 0.4 Å for Zr", "hse06_gap_eV": 5.5, "r2scan_rvv10_gap_without_spin_orbit_coupling_eV": 4.39, "spin_orbit_coupling_included": true, "bare_ionisation_energy_eV": 6.96, "bare_electron_affinity_eV": 1.46}, "film": {"formula": "In2O3", "space_group": "Ia-3", "lattice_lengths_A": [10.15, 10.15, 10.15], "face": "(110)", "cells_in_the_ending": 1, "outer_planes_before_relaxing": "InO₃, In₃O₂ at 0.4 Å, O at 0.6 Å, In₃O₃ at 2.0 Å", "on_the_relaxed_bare_face": "each element's outermost atom lies at a depth of 0.0 Å for O and 0.3 Å for In", "note": "The lattice lengths are the unstrained crystal's, and the bare levels the strained film's.", "hse06_gap_eV": 2.6, "r2scan_rvv10_gap_without_spin_orbit_coupling_eV": 1.61, "spin_orbit_coupling_included": true, "bare_ionisation_energy_eV": 7.13, "bare_electron_affinity_eV": 4.53}, "fit": "1 cell of In₂O₃(110) on 2 of ZrO₂(110), with [1-11] along [1-11], in 74.3 Å² and 240 atoms; the film is strained by +1.8% and +0.2% in the plane and −0.8% along its normal", "values": {"valence_offset_eV": -0.34, "conduction_offset_eV": -3.23, "work_of_separation_J_per_m2": 3.01, "shortest_distance_across_A": 2.07, "interface_dipole_eV": -0.16, "alignment": "staggered (type II), with the lower conduction edge in In₂O₃ and the higher valence edge in ZrO₂"}, "standard_errors": {"work_of_separation_J_per_m2": 0.03, "valence_offset_eV": 0.03, "conduction_offset_eV": 0.03, "interface_dipole_eV": 0.01, "shortest_distance_across_A": 0.01}, "definitions": {"valence_offset_eV": "The film's valence edge less the substrate's.", "conduction_offset_eV": "The film's conduction edge less the substrate's.", "work_of_separation_J_per_m2": "The energy to part the interface into two relaxed slabs, with the film still strained.", "shortest_distance_across_A": "The shortest distance between an atom of the substrate and one of the film.", "interface_dipole_eV": "How far joining raises the film's levels against the substrate's, from where a common vacuum level puts them.", "standard_errors": "Rough allowances for tied endings, a field in a slab, charge in r²SCAN's bands or a semimetal's gap on the k-mesh. They aren't statistical, and leave out the method's own error."}, "search": ["the learned potential PET-MAD, with D3's dispersion, relaxed 128 placings of 4 pairs of endings, and has a work of separation of 2.97 J/m² for this one", "ZrO₂ ends, before relaxing and in one cell of its face, in ZrO₃, Zr at 0.4 Å, O at 0.9 Å, O at 1.3 Å", "In₂O₃ ends, before relaxing and in one cell of its face, in InO₃, In₃O₂ at 0.4 Å, O at 0.6 Å, In₃O₃ at 2.0 Å"], "other_endings": ["in the same DFT with In₂O₃ ending in In₃O₃, InO₃ at 0.4 Å, InO₃ at 1.8 Å, In₃O₂ at 2.1 Å, which ranks 0.06 J/m² behind: valence offset −0.27 eV, conduction offset −3.17 eV, dipole −0.14 eV and work of separation 2.95 J/m², with a bare ionisation energy of 7.09 eV for In₂O₃ and In–O nearest across (its joined cell's furthest atom, of O, moved 0.58 Å)", "in the same DFT with ZrO₂ ending in O, Zr₂O at 0.6 Å, O₂ at 0.9 Å, ZrO₃ at 2.4 Å, which ranks 0.12 J/m² behind: valence offset +0.10 eV, conduction offset −2.80 eV, dipole +0.18 eV and work of separation 3.03 J/m², with a bare ionisation energy of 7.05 eV for ZrO₂ and O–Zr nearest across (its joined cell's furthest atom, of O, moved 0.42 Å)", "another pair of endings ties with the first, in this ranking or in the potential's alone, so its values could have come first"], "bonding": "shortest distance across 2.07 Å (O–Zr, the film's atom first); contacts within 1.17 times their covalent radii and 0.7 Å of both atoms' shortest: O–Zr 8.1 per nm² at 2.07–2.36 Å, In–O 9.4 per nm² at 2.07–2.32 Å", "structure": {"cell_A": [[5.085, 7.31, 0.0], [-5.085, 7.31, 0.0], [0.0, 0.0, 51.2]], "symbols": "O O O Zr Zr O O Zr Zr O O O O O O Zr Zr O O Zr Zr O O O O O O Zr Zr O O Zr Zr O O O O O O Zr Zr O O Zr Zr O O O O O O Zr Zr O O Zr Zr O O O O O O Zr Zr O O Zr Zr O O O O O O Zr Zr O O Zr Zr O O O O O O Zr Zr O O Zr Zr O O O O O O Zr Zr O O Zr Zr O O O O O O Zr Zr O O Zr Zr O O O In O O O In In O O O In O O In O In In O In O O In O O O In In O O O In O O In O In In O In O O In O O O In In O O O In O O In O In In O In O O In O O O In In O O O In O O In O In In O In O O In O O O In In O O O In O O In O In In O In O O In O O O In In O O O In O O In O In In O In O O", "substrate_atoms": 120, "positions_from_the_learned_potential_A": [[1.22, 3.36, 6.55], [-1.64, 7.77, 6.58], [-1.23, 10.57, 6.76], [0.04, 4.95, 7.0], [-0.07, 1.58, 7.03], [0.86, 6.87, 7.09], [3.31, 5.37, 7.91], [-2.53, 10.69, 8.33], [2.57, 7.21, 8.35], [-3.81, 9.0, 8.66], [0.77, 4.56, 8.77], [-1.24, 8.93, 8.78], [1.26, 6.86, 10.15], [-1.82, 11.28, 10.2], [3.81, 6.76, 10.32], [0.03, 1.26, 10.47], [-0.02, 5.09, 10.61], [0.71, 3.1, 11.07], [-1.83, 8.9, 11.52], [2.55, 6.93, 12.03], [-2.53, 10.71, 12.15], [1.27, 5.25, 12.28], [-4.38, 8.01, 12.38], [-1.27, 12.42, 12.41], [1.27, 3.08, 13.83], [-1.83, 7.49, 13.86], [-1.27, 10.25, 13.95], [0.01, 4.8, 14.08], [0.01, 1.26, 14.21], [0.71, 6.6, 14.72], [3.25, 5.1, 15.17], [-2.53, 10.44, 15.68], [2.55, 6.9, 15.81], [-3.81, 8.76, 15.93], [0.71, 4.2, 16.03], [-1.27, 8.62, 16.06], [1.27, 6.58, 17.48], [-1.83, 11.0, 17.51], [3.81, 6.45, 17.61], [0.01, 0.99, 17.73], [0.01, 4.77, 17.86], [0.71, 2.8, 18.37], [-1.81, 8.61, 18.84], [2.55, 6.63, 19.34], [-2.55, 10.41, 19.46], [1.28, 4.95, 19.58], [-4.35, 7.76, 19.66], [-1.27, 12.1, 19.7], [1.26, 2.8, 21.13], [3.27, 7.18, 21.14], [-1.27, 9.9, 21.27], [0.08, 4.51, 21.46], [-0.04, 1.02, 21.51], [0.81, 6.31, 21.97], [-1.63, 12.09, 22.52], [-2.45, 10.09, 22.99], [2.57, 6.58, 23.1], [-3.82, 8.5, 23.23], [1.11, 4.05, 23.36], [-1.29, 8.04, 23.37], [1.22, 10.67, 6.55], [3.44, 7.77, 6.58], [-1.23, 3.26, 6.76], [0.04, 12.26, 7.0], [-0.07, 8.89, 7.03], [-4.23, 6.87, 7.09], [-1.77, 5.37, 7.91], [2.55, 10.69, 8.33], [-2.52, 7.21, 8.35], [1.28, 9.0, 8.66], [0.77, 11.87, 8.77], [3.85, 8.93, 8.78], [-3.82, 6.86, 10.15], [-1.82, 3.97, 10.2], [-1.27, 6.76, 10.32], [0.03, 8.57, 10.47], [-0.02, 12.4, 10.61], [0.71, 10.41, 11.07], [3.25, 8.9, 11.52], [-2.53, 6.93, 12.03], [2.55, 10.71, 12.15], [1.27, 12.56, 12.28], [0.71, 8.01, 12.38], [-1.27, 5.11, 12.41], [1.27, 10.39, 13.83], [3.25, 7.49, 13.86], [-1.27, 2.94, 13.95], [0.01, 12.11, 14.08], [0.01, 8.57, 14.21], [-4.38, 6.6, 14.72], [-1.83, 5.1, 15.17], [2.55, 10.44, 15.68], [-2.53, 6.9, 15.81], [1.27, 8.76, 15.93], [0.71, 11.51, 16.03], [3.81, 8.62, 16.06], [-3.81, 6.58, 17.48], [-1.83, 3.69, 17.51], [-1.27, 6.45, 17.61], [0.01, 8.3, 17.73], [0.01, 12.08, 17.86], [0.71, 10.11, 18.37], [3.29, 8.62, 18.88], [-2.54, 6.64, 19.33], [2.54, 10.41, 19.5], [1.28, 12.28, 19.56], [0.71, 7.69, 19.65], [-1.25, 4.78, 19.77], [1.22, 10.09, 21.05], [-1.81, 7.04, 21.16], [-1.3, 2.79, 21.46], [0.05, 11.78, 21.35], [0.02, 8.23, 21.49], [-4.39, 6.4, 21.89], [-1.38, 4.91, 23.13], [2.71, 10.17, 23.31], [-2.73, 6.51, 23.06], [1.33, 8.59, 23.07], [1.18, 11.63, 23.16], [3.79, 8.25, 23.31], [-2.71, 10.52, 44.41], [1.78, 11.78, 44.6], [1.03, 8.3, 44.65], [-1.41, 12.22, 44.52], [2.27, 6.53, 44.34], [-2.92, 6.5, 44.38], [3.72, 8.06, 44.36], [0.96, 4.73, 44.41], [-3.46, 8.54, 44.45], [2.52, 9.81, 44.21], [-1.3, 6.62, 43.09], [-1.36, 9.96, 42.93], [0.06, 11.74, 43.04], [-0.9, 3.01, 42.8], [0.04, 8.32, 42.76], [0.03, 1.03, 42.8], [-4.14, 6.36, 42.64], [0.0, 4.93, 42.52], [1.4, 6.65, 42.37], [1.35, 10.07, 42.4], [-2.49, 6.77, 41.17], [3.69, 8.07, 41.12], [-0.93, 12.03, 41.13], [-3.7, 8.65, 41.09], [-2.16, 10.15, 40.92], [2.95, 10.15, 40.96], [1.39, 4.32, 40.87], [-0.94, 8.25, 40.79], [-1.4, 4.95, 40.82], [2.61, 6.23, 40.7], [1.39, 10.27, 39.51], [-3.62, 6.34, 39.44], [0.04, 0.76, 39.42], [1.01, 6.66, 39.25], [0.05, 4.67, 39.19], [0.05, 11.98, 39.19], [-0.91, 2.69, 39.12], [0.07, 8.58, 38.95], [-1.37, 10.32, 38.93], [3.8, 6.39, 38.87], [2.59, 10.41, 37.64], [1.49, 4.41, 37.56], [-4.05, 8.38, 37.57], [-1.29, 5.0, 37.5], [-2.82, 6.5, 37.41], [2.24, 6.5, 37.41], [-1.29, 8.0, 37.31], [1.03, 11.92, 37.25], [1.49, 8.59, 37.25], [-2.5, 9.9, 37.17], [3.8, 6.61, 35.95], [-1.36, 2.68, 35.88], [0.07, 4.42, 35.86], [-0.91, 10.31, 35.69], [0.05, 1.02, 35.63], [0.05, 8.33, 35.63], [1.02, 6.34, 35.57], [0.04, 12.23, 35.39], [-3.62, 6.66, 35.37], [1.39, 2.73, 35.31], [2.6, 6.75, 34.08], [-1.39, 8.06, 34.01], [-0.93, 4.73, 34.01], [1.4, 8.65, 33.94], [2.92, 10.15, 33.85], [-2.14, 10.15, 33.85], [1.4, 11.66, 33.75], [4.16, 8.27, 33.69], [-1.39, 12.24, 33.69], [-2.49, 6.25, 33.62], [1.39, 2.96, 32.39], [1.47, 6.34, 32.33], [0.04, 8.07, 32.3], [-4.07, 6.66, 32.13], [0.05, 11.98, 32.07], [0.05, 4.67, 32.07], [-0.91, 10.0, 32.01], [0.07, 1.27, 31.83], [-1.37, 3.01, 31.81], [-1.29, 6.39, 31.75], [-2.49, 10.41, 30.52], [1.49, 11.72, 30.45], [1.03, 8.38, 30.45], [-1.29, 12.31, 30.38], [2.27, 6.5, 30.29], [-2.85, 6.5, 30.29], [3.8, 8.0, 30.2], [1.03, 4.61, 30.13], [-3.59, 8.59, 30.13], [2.59, 9.9, 30.06], [-1.3, 6.61, 28.83], [-1.37, 9.97, 28.79], [0.08, 11.72, 28.78], [-0.9, 3.01, 28.57], [0.04, 8.32, 28.55], [0.05, 1.01, 28.5], [-4.08, 6.35, 28.43], [0.03, 4.94, 28.3], [1.47, 6.67, 28.25], [1.39, 10.03, 28.21], [-2.52, 6.77, 26.95], [3.72, 8.06, 26.84], [-0.88, 11.97, 26.94], [-3.72, 8.64, 26.75], [-2.18, 10.15, 26.78], [2.96, 10.15, 26.77], [1.39, 4.35, 26.68], [-0.93, 8.25, 26.63], [-1.41, 4.99, 26.58], [2.65, 6.2, 26.55], [1.44, 10.15, 25.29], [-3.55, 6.38, 25.05], [-0.01, 0.79, 25.08], [1.17, 6.6, 24.94], [0.03, 4.74, 24.98], [0.12, 11.91, 25.01], [-0.96, 2.82, 24.94], [0.12, 8.51, 24.87], [-1.39, 10.33, 24.75], [3.85, 6.2, 24.77]], "relaxed_positions_A": [[1.22, 3.36, 6.55], [-1.64, 7.77, 6.58], [-1.23, 10.57, 6.76], [0.04, 4.95, 7.0], [-0.07, 1.58, 7.03], [0.86, 6.87, 7.09], [3.31, 5.37, 7.91], [-2.53, 10.69, 8.33], [2.57, 7.21, 8.35], [-3.81, 9.0, 8.66], [0.77, 4.56, 8.77], [-1.24, 8.93, 8.78], [1.26, 6.86, 10.15], [-1.82, 11.28, 10.2], [3.81, 6.76, 10.32], [0.03, 1.26, 10.47], [-0.02, 5.09, 10.61], [0.71, 3.1, 11.07], [-1.83, 8.9, 11.52], [2.55, 6.93, 12.03], [-2.53, 10.71, 12.15], [1.27, 5.25, 12.28], [-4.38, 8.01, 12.38], [-1.27, 12.42, 12.41], [1.27, 3.08, 13.83], [-1.83, 7.49, 13.86], [-1.27, 10.25, 13.95], [0.01, 4.8, 14.08], [0.01, 1.26, 14.21], [0.71, 6.6, 14.72], [3.25, 5.1, 15.17], [-2.53, 10.44, 15.68], [2.55, 6.9, 15.81], [-3.81, 8.76, 15.93], [0.71, 4.2, 16.03], [-1.27, 8.62, 16.06], [1.27, 6.58, 17.48], [-1.83, 11.0, 17.51], [3.81, 6.45, 17.61], [0.01, 0.99, 17.73], [0.01, 4.77, 17.86], [0.71, 2.8, 18.37], [-1.81, 8.6, 18.85], [2.55, 6.62, 19.33], [-2.55, 10.4, 19.45], [1.28, 4.95, 19.59], [-4.34, 7.76, 19.67], [-1.27, 12.11, 19.7], [1.26, 2.81, 21.13], [3.26, 7.18, 21.15], [-1.27, 9.9, 21.28], [0.07, 4.51, 21.45], [-0.05, 1.02, 21.5], [0.79, 6.31, 21.98], [-1.63, 12.09, 22.52], [-2.46, 10.1, 22.99], [2.56, 6.57, 23.1], [-3.83, 8.51, 23.23], [1.11, 4.07, 23.36], [-1.3, 8.05, 23.38], [1.22, 10.67, 6.55], [3.44, 7.77, 6.58], [-1.23, 3.26, 6.76], [0.04, 12.26, 7.0], [-0.07, 8.89, 7.03], [-4.23, 6.87, 7.09], [-1.77, 5.37, 7.91], [2.55, 10.69, 8.33], [-2.52, 7.21, 8.35], [1.28, 9.0, 8.66], [0.77, 11.87, 8.77], [3.85, 8.93, 8.78], [-3.82, 6.86, 10.15], [-1.82, 3.97, 10.2], [-1.27, 6.76, 10.32], [0.03, 8.57, 10.47], [-0.02, 12.4, 10.61], [0.71, 10.41, 11.07], [3.25, 8.9, 11.52], [-2.53, 6.93, 12.03], [2.55, 10.71, 12.15], [1.27, 12.56, 12.28], [0.71, 8.01, 12.38], [-1.27, 5.11, 12.41], [1.27, 10.39, 13.83], [3.25, 7.49, 13.86], [-1.27, 2.94, 13.95], [0.01, 12.11, 14.08], [0.01, 8.57, 14.21], [-4.38, 6.6, 14.72], [-1.83, 5.1, 15.17], [2.55, 10.44, 15.68], [-2.53, 6.9, 15.81], [1.27, 8.76, 15.93], [0.71, 11.51, 16.03], [3.81, 8.62, 16.06], [-3.81, 6.58, 17.48], [-1.83, 3.69, 17.51], [-1.27, 6.45, 17.61], [0.01, 8.3, 17.73], [0.01, 12.08, 17.86], [0.71, 10.11, 18.37], [3.3, 8.62, 18.9], [-2.54, 6.64, 19.33], [2.54, 10.41, 19.49], [1.28, 12.28, 19.57], [0.71, 7.69, 19.66], [-1.25, 4.78, 19.77], [1.23, 10.08, 21.04], [-1.82, 7.04, 21.17], [-1.3, 2.79, 21.48], [0.05, 11.78, 21.35], [0.02, 8.23, 21.48], [-4.4, 6.39, 21.91], [-1.39, 4.91, 23.15], [2.7, 10.16, 23.31], [-2.73, 6.52, 23.06], [1.32, 8.58, 23.08], [1.15, 11.6, 23.17], [3.78, 8.24, 23.32], [-2.73, 10.51, 44.42], [1.76, 11.78, 44.61], [1.01, 8.29, 44.66], [-1.43, 12.21, 44.53], [2.25, 6.52, 44.35], [-2.93, 6.5, 44.38], [3.71, 8.06, 44.36], [0.95, 4.72, 44.41], [-3.48, 8.54, 44.46], [2.51, 9.81, 44.22], [-1.31, 6.62, 43.1], [-1.38, 9.96, 42.94], [0.04, 11.73, 43.05], [-0.91, 3.01, 42.81], [0.02, 8.32, 42.76], [0.01, 1.03, 42.81], [-4.16, 6.36, 42.65], [-0.01, 4.93, 42.52], [1.38, 6.65, 42.37], [1.33, 10.07, 42.41], [-2.51, 6.77, 41.18], [3.68, 8.07, 41.12], [-0.94, 12.03, 41.13], [-3.71, 8.65, 41.1], [-2.18, 10.15, 40.93], [2.93, 10.15, 40.96], [1.37, 4.32, 40.87], [-0.95, 8.25, 40.8], [-1.42, 4.94, 40.82], [2.6, 6.23, 40.71], [1.38, 10.27, 39.51], [-3.63, 6.34, 39.45], [0.02, 0.76, 39.43], [0.99, 6.65, 39.26], [0.04, 4.67, 39.19], [0.04, 11.98, 39.19], [-0.92, 2.68, 39.13], [0.05, 8.58, 38.96], [-1.38, 10.31, 38.94], [3.78, 6.38, 38.87], [2.58, 10.4, 37.65], [1.48, 4.41, 37.57], [-4.07, 8.38, 37.57], [-1.31, 5.0, 37.51], [-2.84, 6.5, 37.41], [2.22, 6.5, 37.41], [-1.3, 8.0, 37.32], [1.02, 11.92, 37.25], [1.48, 8.59, 37.26], [-2.51, 9.9, 37.18], [3.78, 6.61, 35.95], [-1.38, 2.68, 35.89], [0.05, 4.42, 35.87], [-0.93, 10.31, 35.7], [0.04, 1.01, 35.64], [0.04, 8.32, 35.63], [1.0, 6.34, 35.57], [0.02, 12.23, 35.4], [-3.63, 6.66, 35.38], [1.37, 2.73, 35.32], [2.59, 6.75, 34.09], [-1.4, 8.05, 34.01], [-0.94, 4.73, 34.02], [1.38, 8.65, 33.95], [2.91, 10.15, 33.86], [-2.15, 10.15, 33.86], [1.38, 11.66, 33.76], [4.14, 8.27, 33.69], [-1.4, 12.24, 33.7], [-2.5, 6.24, 33.62], [1.38, 2.96, 32.4], [1.45, 6.34, 32.33], [0.02, 8.07, 32.31], [-4.09, 6.65, 32.14], [0.04, 11.98, 32.08], [0.04, 4.67, 32.08], [-0.92, 9.99, 32.01], [0.05, 1.27, 31.84], [-1.38, 3.0, 31.82], [-1.3, 6.38, 31.76], [-2.51, 10.4, 30.53], [1.48, 11.72, 30.45], [1.02, 8.38, 30.46], [-1.31, 12.31, 30.39], [2.25, 6.5, 30.3], [-2.86, 6.5, 30.3], [3.78, 8.0, 30.2], [1.02, 4.61, 30.14], [-3.61, 8.59, 30.14], [2.57, 9.9, 30.06], [-1.31, 6.61, 28.85], [-1.38, 9.97, 28.8], [0.06, 11.71, 28.78], [-0.92, 3.0, 28.58], [0.03, 8.32, 28.56], [0.03, 1.01, 28.5], [-4.09, 6.35, 28.44], [0.01, 4.94, 28.3], [1.46, 6.67, 28.27], [1.38, 10.03, 28.22], [-2.54, 6.77, 26.95], [3.7, 8.06, 26.86], [-0.9, 11.97, 26.95], [-3.73, 8.64, 26.77], [-2.2, 10.15, 26.78], [2.95, 10.15, 26.77], [1.37, 4.35, 26.69], [-0.95, 8.25, 26.64], [-1.42, 4.99, 26.59], [2.63, 6.2, 26.56], [1.43, 10.15, 25.3], [-3.56, 6.38, 25.06], [-0.02, 0.79, 25.08], [1.15, 6.6, 24.95], [0.01, 4.74, 24.99], [0.11, 11.91, 25.01], [-0.97, 2.82, 24.95], [0.11, 8.5, 24.88], [-1.42, 10.33, 24.76], [3.83, 6.19, 24.78]], "largest_force_eV_per_A": 0.04}, "run_times": ["structure search with the learned potential PET-MAD and D3 (240 atoms): 1,239 s on 16 vCPUs (AMD EPYC).", "r²SCAN+rVV10 potentials and edges of a bulk crystal in our DFT code, 2 runs (12 to 40 atoms): 8 to 42 s each on 16 vCPUs (Intel Xeon).", "HSE06 band edges of a bulk crystal in our DFT code (12 atoms): 8 s on 16 vCPUs (AMD EPYC).", "HSE06 band edges of a bulk crystal in our DFT code (40 atoms): 15 s on 60 vCPUs (AMD EPYC).", "r²SCAN+rVV10 relaxation of a slab in our DFT code, 7 runs (120 to 240 atoms): 73 to 1,156 s each on 16 vCPUs (AMD EPYC, Intel Xeon).", "r²SCAN+rVV10 single point of a slab in our DFT code, 3 runs (240 atoms): 253 to 382 s each on 60 vCPUs (Intel Xeon).", "r²SCAN+rVV10 single point of a slab in our DFT code, 4 runs (120 atoms): 107 to 162 s each on 16 vCPUs (AMD EPYC, Intel Xeon)."]}